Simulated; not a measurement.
{"series": "On LaF₃(0001), one La atom takes one PMe₃ after another", "what_changes": "their number", "about": "These values are gathered from the members' own records, and the series may have further members that aren't given here. A pair of members is compared in the methods that have both. The methods disagree on it if two put it in opposite orders, each by more than any stated margin, and it's otherwise too close to tell if one is within that margin. Signs are counted likewise. A percentage is null where the mean size is within the margin. Agreement between methods doesn't show that they're right.", "quantities": [{"quantity": "the energy of the whole removal from this site, in eV", "methods_and_checks": ["A model of a step in thermal atomic layer etching. Materials and reagents are varied systematically, so this pair needn't be a known or workable etch. Each value is the energy of its equation's right side less the left, so a large positive one is a very unfavourable step. What isn't in square brackets is a gas. Each gas is the one written molecule, though some would condense or form dimers, as those of Al and Ga do strongly. Plane-wave PAW DFT, with no zero-point terms. Learned potentials proposed the structures, r²SCAN+rVV10 converged them, and any other method is a single point on those. RPBE has no dispersion term, so can put a state that dispersion binds, as it does a large adsorbed molecule, far too high. This sort of step hasn't been checked against measurements on surfaces. With two or more ligands on the atom, one search alone can miss a far lower form. "], "members": [{"member": "1", "note": "[surface] + PMe₃ → [vacancy] + LaF₃(PMe₃).", "r²SCAN+rVV10": 5.42, "HSE06-D3(BJ)": 4.94, "rev-vdW-DF2": 4.5, "RPBE": 2.42, "ωB97M-V": 5.63}, {"member": "2", "note": "[surface] + 2 PMe₃ → [vacancy] + LaF₃(PMe₃)₂.", "r²SCAN+rVV10": 4.68, "HSE06-D3(BJ)": 4.22, "rev-vdW-DF2": 3.87, "RPBE": 2.12, "ωB97M-V": 4.93}], "agreement": {"margin": 0.03, "all methods but RPBE": {"on_each_member's_sign": {"agree": 2, "disagree": 0}, "on_each_pair's_order": {"agree": 1, "disagree": 0}}, "all methods": {"on_each_member's_sign": {"agree": 2, "disagree": 0}, "on_each_pair's_order": {"agree": 1, "disagree": 0}}, "HSE06-D3(BJ) against r²SCAN+rVV10": {"on_each_member's_sign": {"agree": 2, "disagree": 0}, "on_each_pair's_order": {"agree": 1, "disagree": 0}, "mean_difference": -0.47, "mean_absolute_difference_as_percent_of_the_mean_size": 9.3, "mean_absolute_difference_in_changes_between_members_as_percent_of_their_mean_size": 2.7}, "rev-vdW-DF2 against r²SCAN+rVV10": {"on_each_member's_sign": {"agree": 2, "disagree": 0}, "on_each_pair's_order": {"agree": 1, "disagree": 0}, "mean_difference": -0.865, "mean_absolute_difference_as_percent_of_the_mean_size": 17.1, "mean_absolute_difference_in_changes_between_members_as_percent_of_their_mean_size": 14.9}, "ωB97M-V against r²SCAN+rVV10": {"on_each_member's_sign": {"agree": 2, "disagree": 0}, "on_each_pair's_order": {"agree": 1, "disagree": 0}, "mean_difference": 0.23, "mean_absolute_difference_as_percent_of_the_mean_size": 4.6, "mean_absolute_difference_in_changes_between_members_as_percent_of_their_mean_size": 5.4}, "RPBE against r²SCAN+rVV10": {"on_each_member's_sign": {"agree": 2, "disagree": 0}, "on_each_pair's_order": {"agree": 1, "disagree": 0}, "mean_difference": -2.78, "mean_absolute_difference_as_percent_of_the_mean_size": 55.0, "mean_absolute_difference_in_changes_between_members_as_percent_of_their_mean_size": 59.5}}}, {"quantity": "the energy of the whole removal from the bulk crystal, in eV", "methods_and_checks": ["A model of a step in thermal atomic layer etching. Materials and reagents are varied systematically, so this pair needn't be a known or workable etch. Each value is the energy of its equation's right side less the left, so a large positive one is a very unfavourable step. What isn't in square brackets is a gas. Each gas is the one written molecule, though some would condense or form dimers, as those of Al and Ga do strongly. Plane-wave PAW DFT, with no zero-point terms. Learned potentials proposed the structures, r²SCAN+rVV10 converged them, and any other method is a single point on those. RPBE has no dispersion term, so can put a state that dispersion binds, as it does a large adsorbed molecule, far too high. This sort of step hasn't been checked against measurements on surfaces. With two or more ligands on the atom, one search alone can miss a far lower form. "], "members": [{"member": "1", "note": "[La's share of the crystal] + PMe₃ → LaF₃(PMe₃).", "r²SCAN+rVV10": 3.68, "HSE06-D3(BJ)": 3.47, "rev-vdW-DF2": 3.11, "RPBE": 1.76, "ωB97M-V": 3.86}, {"member": "2", "note": "[La's share of the crystal] + 2 PMe₃ → LaF₃(PMe₃)₂.", "r²SCAN+rVV10": 2.95, "HSE06-D3(BJ)": 2.75, "rev-vdW-DF2": 2.48, "RPBE": 1.45, "ωB97M-V": 3.16}], "agreement": {"margin": 0.03, "all methods but RPBE": {"on_each_member's_sign": {"agree": 2, "disagree": 0}, "on_each_pair's_order": {"agree": 1, "disagree": 0}}, "all methods": {"on_each_member's_sign": {"agree": 2, "disagree": 0}, "on_each_pair's_order": {"agree": 1, "disagree": 0}}, "HSE06-D3(BJ) against r²SCAN+rVV10": {"on_each_member's_sign": {"agree": 2, "disagree": 0}, "on_each_pair's_order": {"agree": 1, "disagree": 0}, "mean_difference": -0.205, "mean_absolute_difference_as_percent_of_the_mean_size": 6.2, "mean_absolute_difference_in_changes_between_members_as_percent_of_their_mean_size": 1.4}, "rev-vdW-DF2 against r²SCAN+rVV10": {"on_each_member's_sign": {"agree": 2, "disagree": 0}, "on_each_pair's_order": {"agree": 1, "disagree": 0}, "mean_difference": -0.52, "mean_absolute_difference_as_percent_of_the_mean_size": 15.7, "mean_absolute_difference_in_changes_between_members_as_percent_of_their_mean_size": 13.7}, "ωB97M-V against r²SCAN+rVV10": {"on_each_member's_sign": {"agree": 2, "disagree": 0}, "on_each_pair's_order": {"agree": 1, "disagree": 0}, "mean_difference": 0.195, "mean_absolute_difference_as_percent_of_the_mean_size": 5.9, "mean_absolute_difference_in_changes_between_members_as_percent_of_their_mean_size": 4.1}, "RPBE against r²SCAN+rVV10": {"on_each_member's_sign": {"agree": 2, "disagree": 0}, "on_each_pair's_order": {"agree": 1, "disagree": 0}, "mean_difference": -1.71, "mean_absolute_difference_as_percent_of_the_mean_size": 51.6, "mean_absolute_difference_in_changes_between_members_as_percent_of_their_mean_size": 57.5}}}]}